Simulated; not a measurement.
{"reaction": "YCl3 + AlH3 → YHCl2 + AlH2Cl", "what": "Exchange of ligands in the gas: Cl on Y changes places with H on the Al of AlH3.", "about": "One reaction of two uncharged molecules in the gas. The first is a precursor for atomic layer or chemical vapour deposition, a fragment of one or the product of its earlier exchanges, and the other a co-reactant, etchant, by-product or radical that it may meet. Such reactions run where doses overlap, and are only analogues of those on a surface. The reaction was listed by rule, so the same pair may react faster in another way, and its molecules may never have been made. Each is taken as a monomer, though some, such as BH3 and many of Al's, dimerise. Formulas show which atoms are joined, and no multiple bonds.", "method": {"program": "PySCF 2.15.1, in Gaussian basis sets with density fitting. Elements beyond Kr have scalar-relativistic core potentials, and lighter ones no relativity.", "search": "The learned potential OrbMol-v2 searched each molecule's shapes, conformers and spins. It sought the path from random guesses with the bonds half made, and by drawing the free molecules together, and followed each saddle down on both sides. Isomers of one complex are taken to interconvert freely.", "structures": "The lowest few forms of each molecule and the lowest path's saddles were relaxed in ωB97X-D3(BJ), in def2-TZVP with def2-SVP on C and H. So were that path's intermediates, and the reactants' complex and the deepest one where the potential binds them by over 34 kJ/mol, in one whole spin. That functional also gave the harmonic vibrations (by finite differences), the dipoles, the Mayer bond orders and the Hirshfeld charges, whose free atoms are spherical, spin-restricted Hartree–Fock ones.", "energies": "Single points on those structures in def2-TZVPD, with no counterpoise correction. ωB97M-V is the main method, and each molecule has the spin that is lowest in it. Open shells are unrestricted, and so is a singlet saddle, pair's complex or molecule with a partly filled d shell, where ωB97X-D3(BJ) finds that lower. Those states were tested for stability only in that functional, from which the others start. The d⁰ molecules of Cr, Ru and Os were tested too, unless a doubt says otherwise, but are taken as open shells only where all four functionals prefer that by 8 kJ/mol or more, since exact exchange favours it. Other singlet molecules are restricted and untested. r²SCAN has no exact exchange, and usually puts barriers too low. Spin–orbit coupling is left out, but for the levels of free O, OH and halogen atoms, which are from separate first-order PBE0 runs in our DFT code.", "CCSD(T)": "On restricted Hartree–Fock orbitals with a frozen core, in def2-TZVPP, plus MP2's change on going to def2-QZVPP. It isn't extrapolated to a complete basis. Transition metals' outer s and p shells, and the d shells of Ga to Br and In to I, are correlated in these valence bases with no counterpoise correction, which overbinds their saddles and complexes (by up to 26 kJ/mol, or 39%, in a few tests in MP2).", "thermal_terms": "Ideal gases at 1 bar, of rigid rotors with unscaled harmonic vibrations, each in one conformer. The entropy of modes under about 100 cm⁻¹ is damped by Grimme's formula. All the methods share these terms.", "rates": "Transition-state theory from the free reactants over each saddle, with Eckart's tunnelling. That is in series with their meeting, as hard spheres 5 Å across, and with the products' parting, by detailed balance with such a meeting (or for a single product, with its falling apart at kT/h). They're forward rates, in the limit of high pressure, with any complex in a steady state. An error of 10 kJ/mol changes one eightfold at 300 °C. The shared entropies' error can be tenfold too, and isn't in the spread."}, "known_errors": ["Against measurements on small molecules, ωB97M-V missed three of our five marks. Its reaction enthalpies are off by 7 kJ/mol on average (8%) in 27 cases with no transition metal, which passed, and by 20 (24%) in 14 with one, which missed. Its 16 rates of abstraction are off threefold on average, which passed. Its 12 other rates are off twentyfold, and their changes between like cases by 106%, which missed. The worst are its only two of transition metals: Ti(NMe2)4 with NH3 is ten million times too slow, for no known reason, and Fe(CO)4 with H2, which changes spin, 20,000 times too fast. Its 20 activation energies are off by 7 kJ/mol (42%), which missed. In that order CCSD(T), which lacks that Ti case, is off by 6%, 16%, elevenfold, eightfold and 21%. Four more cases have no calculated rate. Nearly all the rates are of silanes and germanes, and none is of Mo, W, Ru, Rh or Ir, nor of an exchange between centres, a silylation, an addition to an oxo or a transfer of O.", "In 47 random cases with a rate, most of them small, a separate search from other random starts gave one over ten times higher in 1 (2%), by 300,000 times, and over ten times lower in 2.", "DFT refines only the potential's lowest saddle for a stage, unless that fails. "], "molecules": {"YCl3": {"spin": "singlet", "reacting_bonds": ["Y–Cl 2.43 Å, order 1.02"], "charges_e": ["Y +0.87"], "dipole_D": 0.06, "symmetry_number": 6}, "AlH3": {"spin": "singlet", "reacting_bonds": ["Al–H 1.59 Å, order 0.95"], "charges_e": ["Al +0.49"], "dipole_D": 0.0, "symmetry_number": 6}, "YHCl2": {"spin": "singlet", "reacting_bonds": ["Y–H 1.97 Å, order 0.95"], "charges_e": ["Y +0.86"], "dipole_D": 0.45, "symmetry_number": 2}, "AlH2Cl": {"spin": "singlet", "reacting_bonds": ["Al–Cl 2.10 Å, order 1.18"], "charges_e": ["Al +0.52"], "dipole_D": 1.3, "symmetry_number": 2}}, "reaction_enthalpy_at_298_K_kJ_mol": {"ωB97M-V": 65.0, "PW6B95-D3(BJ)": 69.8, "PBE0-D3(BJ)": 69.3, "r²SCAN-D4": 70.1, "CCSD(T)": 70.0, "range": "5.1 kJ/mol, 7% of their mean size", "signs": "agree"}, "of_which_zero_point_kJ_mol": -1.2, "reaction_entropy_at_298_K_J_mol_K": 26.7, "ωB97M-V_reaction_free_energy_at_1_bar_kJ_mol": {"100 °C": 54.6, "200 °C": 51.3, "300 °C": 47.9, "400 °C": 44.3}, "paths": [{"whole_spin": "singlet", "tries": 64, "path": "The lowest found. A lower one may exist.", "stages": [{"no_barrier": "On the potential the free reactants can fall together into an intermediate with both the old and the new bonds with no barrier. ωB97X-D3(BJ) single points at 20 places on that approach, from +0 to -180 kJ/mol over those molecules in their lowest spins, show none over 4 kJ/mol, though one between two of them wouldn't show, and that functional and basis tend to bind more than ωB97M-V does."}, {"no_barrier": "On the potential the free products can fall together into an intermediate with both the old and the new bonds with no barrier. ωB97X-D3(BJ) single points at 24 places on that approach, from +0 to -258 kJ/mol over those molecules in their lowest spins, show none over 4 kJ/mol, though one between two of them wouldn't show, and that functional and basis tend to bind more than ωB97M-V does."}], "lowest_complexes_found": [{"what": "an intermediate with both the old and the new bonds", "enthalpy_over_the_free_reactants_at_298_K_kJ_mol": {"ωB97M-V": -146.1, "PW6B95-D3(BJ)": -150.7, "PBE0-D3(BJ)": -152.1, "r²SCAN-D4": -152.6, "range": "6.5 kJ/mol, 4% of their mean size", "signs": "agree"}, "entropy_at_298_K_J_mol_K": -137.1, "parting": ["Y–Cl 2.58 Å, order 0.59", "Al–H 1.69 Å, order 0.51"], "forming": ["Y–H 2.12 Å, order 0.43", "Al–Cl 2.32 Å, order 0.58"], "other_bonds_between_the_two": ["Y–Al 3.18 Å, order 0.18"], "charge_on_the_first_reactants_atoms_e": 0.07}]}], "rates": {"no_saddle": "The methods enter only by the reaction's free energy, so their agreement says nothing of the rate's error.", "°C": [100, 200, 300, 400], "log10_rate_constant_cm3_per_molecule_and_s": {"ωB97M-V": [-17.1, -15.1, -13.8, -12.8], "PW6B95-D3(BJ)": [-17.8, -15.6, -14.2, -13.2], "PBE0-D3(BJ)": [-17.7, -15.6, -14.1, -13.1], "r²SCAN-D4": [-17.8, -15.7, -14.2, -13.2], "CCSD(T)": [-17.8, -15.7, -14.2, -13.2], "range": [0.7, 0.6, 0.4, 0.4]}, "ωB97M-V_log10_chance_per_collision": [-7.8, -5.8, -4.5, -3.6], "ωB97M-V_limited_at_300_°C_by": "the products' parting, so this is only a ceiling, and the need to line up can make the real rate far lower"}, "doubts": ["Some of these results are doubtful; see the notes after them."], "notes_on_the_results": {"doubts": ["At 100 °C and 1 bar a complex's free energy in ωB97M-V is 95 kJ/mol under both the free reactants' and the products'. So once collisions have cooled it the pair can be held there, and the products may come far more slowly than this rate, which counts only free reactants."]}, "run_times": ["search over shapes, conformers and spins, with the learned potential OrbMol-v2, 4 runs (4 atoms): 12 to 14 s each on 4 vCPUs (AMD EPYC, Intel Xeon).", "ωB97X-D3(BJ) relaxations and vibrations, and single points in four functionals, in PySCF (4 atoms): 78 s on 8 vCPUs (AMD EPYC).", "ωB97X-D3(BJ) relaxations and vibrations, and single points in four functionals, in PySCF, 3 runs (4 atoms): 15 to 66 s each on 4 vCPUs (AMD EPYC).", "search for a reaction's path, with the learned potential OrbMol-v2 (8 atoms): 154 s on 16 vCPUs (AMD EPYC).", "ωB97X-D3(BJ) single points along a path, in PySCF, 2 runs (8 atoms): 138 to 145 s each on 8 vCPUs (AMD EPYC, Intel Xeon).", "ωB97X-D3(BJ) relaxation of a complex, its vibrations, and single points in four functionals, in PySCF (8 atoms): 358 s on 8 vCPUs (Intel Xeon).", "CCSD(T) in a triple-zeta basis, and MP2 in that and a quadruple-zeta one, in PySCF (4 atoms): 117 s on 8 vCPUs (AMD EPYC).", "CCSD(T) in a triple-zeta basis, and MP2 in that and a quadruple-zeta one, in PySCF, 3 runs (4 atoms): 7 to 62 s each on 4 vCPUs (AMD EPYC)."]}